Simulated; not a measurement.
{"property": "ideal tensile strength", "host": "C", "host_structure": "diamond-cubic", "load": "tension along [1 0 0]", "hydrostatic_pressure_GPa": 8, "series": ["The ideal strength of diamond-cubic C in tension along [1 0 0], by pressure"], "definition": "The crystal is stretched along [1 0 0], which is z, with its atoms and the other five stresses relaxed. The x axis is along [0 1 0]. The pressure, which is negative in tension, is applied first and kept. Strains are from that state, and stresses are beyond it. The ideal strength is the first peak of the true stress against the engineering strain, along a path that keeps the cell's periodicity and the symmetry that the load leaves. It is an upper bound for a crystal with no defects, and real ones usually fail far below it.", "method": "r²SCAN, PBEsol and RPBE each relaxed the crystal and followed its own path, in VASP 6.6.1 (a patched build), in a cell of 2 atoms with 21,952 k-points and Gaussian smearing of 0.1 eV. All values are from plane waves to 600 eV and the PAW dataset C_GW_new. Stresses were corrected for the basis's Pulay stress. An optimiser of ours relaxed whatever the load's symmetry leaves free, until what was left should change the stress by about 1% or 0.02 GPa, though a point, even the peak, can be some 6% high where the crystal is about to give way. The highest point was then nudged, within that symmetry, and relaxed again more tightly. A fall of under 2% or 0.03 GPa isn't counted as a peak. The peak is the highest calculated point, so its strain can be off by half a step, and its stress can be about 2% low. HSE06 is a single point at r²SCAN's peak, on 512 k-points. Its stress is the slope of its energy along that path, with r²SCAN's change to the finer mesh added, so it only estimates its own peak. The runs had no spin, and at the highest stress a start from parallel moments found no lower state. r²SCAN's path was tested near its highest stress, and further back if it was unstable there. The test took the phonons by finite displacements (Phonopy), at the 16 wavevectors of a supercell of 32 atoms with 125 k-points, and long waves in every direction from the elastic constants under that stress. It misses instabilities at other wavevectors, and any that has healed by that strain. Wavevectors are in the conventional cell's reciprocal vectors. Gaps are those on the k-mesh. There is no spin–orbit coupling, zero-point motion or temperature.", "known_errors": "Values of this sort haven't been checked against measurements. In a sample of cases, a finer k-mesh with less smearing moved most peaks by under 1%, but several metals' by up to 7%. Where a curve pauses, the mesh can also decide whether that pause counts as the first peak, and so change the value severalfold. Single points in a second code, our DFT code, on the same structures gave most peak stresses within 2%, and all over 1 GPa within 6%. Where PBEsol's peak was estimated in the same way as HSE06's, as a test, it missed that functional's own by 1% at the median, but by over 10% in a few cases.", "peak_stress_GPa": {"r2SCAN": 231.1, "PBEsol": 230.7, "RPBE": 213.0, "HSE06": 244.9}, "agreement": "The methods span 31.9 GPa, or 14% of their mean size.", "strain_at_the_peak_percent": {"r2SCAN": 37.5, "PBEsol": 37.5, "RPBE": 37.5}, "how_the_path_ends": {"r2SCAN, PBEsol and RPBE": "The stress passes through a smooth peak."}, "earlier_instability": "In r²SCAN no tested phonon or long wave is clearly unstable at a strain of 32.5%, where the stress is 97% of its highest.", "unstrained_crystal": {"space_group": "Fd-3m (227)", "conventional_cell_to_which_the_indices_refer": {"r2SCAN": {"a_ang": 3.538}, "PBEsol": {"a_ang": 3.534}, "RPBE": {"a_ang": 3.566}}, "structure_r2SCAN": {"cell_ang": [[1.769, 1.769, 0.0], [0.0, 1.769, 1.769], [1.769, 0.0, 1.769]], "atoms_ang": ["C 0.000 0.000 0.000", "C 0.885 0.885 0.885"]}}, "path_r2SCAN": {"columns": ["strain_percent", "stress_GPa", "enthalpy_meV_per_atom", "volume_change_percent", "strain_along_x_percent", "strain_along_y_percent", "the_C–C_bond_that_stretches_most_ang", "gap_eV"], "rows": ["0.0 | 0.01 | 0.0 | 0.0 | 0.0 | 0.0 | 1.532 | 4.4", "1.0 | 11.2 | 1.9 | 0.8 | -0.1 | -0.1 | 1.536 | 4.23", "2.5 | 27.6 | 11.9 | 2.0 | -0.2 | -0.2 | 1.543 | 3.99", "5.0 | 54.0 | 46.9 | 4.1 | -0.4 | -0.4 | 1.554 | 3.6", "7.5 | 79.0 | 103.8 | 6.4 | -0.5 | -0.5 | 1.566 | 3.25", "10.0 | 102.3 | 181.2 | 8.6 | -0.6 | -0.6 | 1.579 | 2.91", "12.5 | 123.9 | 277.7 | 11.1 | -0.6 | -0.6 | 1.593 | 2.6", "15.0 | 143.5 | 391.8 | 13.8 | -0.5 | -0.5 | 1.607 | 2.31", "17.5 | 161.1 | 522.1 | 16.5 | -0.4 | -0.4 | 1.622 | 2.03", "20.0 | 176.5 | 666.9 | 19.5 | -0.2 | -0.2 | 1.639 | 1.79", "22.5 | 190.1 | 825.0 | 22.6 | 0.0 | 0.0 | 1.655 | 1.55", "25.0 | 201.8 | 994.8 | 25.7 | 0.3 | 0.3 | 1.672 | 1.33", "27.5 | 211.4 | 1174.8 | 29.0 | 0.6 | 0.6 | 1.69 | 1.12", "30.0 | 219.2 | 1363.6 | 32.4 | 0.9 | 0.9 | 1.708 | 0.93", "32.5 | 225.0 | 1559.9 | 36.0 | 1.3 | 1.3 | 1.726 | 0.69", "35.0 | 229.1 | 1762.1 | 39.7 | 1.7 | 1.7 | 1.745 | 0.29", "37.5 | 231.1 | 1968.8 | 43.5 | 2.2 | 2.2 | 1.764 | 0.0", "40.0 | 229.6 | 2177.9 | 47.5 | 2.6 | 2.6 | 1.784 | 0.0", "42.5 | 226.7 | 2386.4 | 51.0 | 2.9 | 2.9 | 1.802 | 0.0", "45.0 | 223.0 | 2592.5 | 54.1 | 3.1 | 3.1 | 1.819 | 0.0"]}, "tests_of_stability_r2SCAN": {"columns": ["strain_percent", "lowest_phonon", "stiffness_of_the_softest_long_wave_GPa"], "rows": ["32.5 | 4.91 THz at q = (0, 1, 0) | -1.2"]}, "path_PBEsol_strain_percent_and_stress_GPa": "0.0 0.02; 1.0 10.6; 2.5 26.3; 5.0 51.7; 7.5 75.8; 10.0 98.4; 12.5 119.6; 15.0 139.0; 17.5 156.6; 20.0 172.4; 22.5 186.0; 25.0 198.0; 27.5 208.3; 30.0 216.7; 32.5 223.4; 35.0 228.2; 37.5 230.7; 40.0 229.4; 42.5 227.6; 45.0 223.6", "path_RPBE_strain_percent_and_stress_GPa": "0.0 0.0; 1.0 10.3; 2.5 25.5; 5.0 49.9; 7.5 73.0; 10.0 94.6; 12.5 114.6; 15.0 132.8; 17.5 149.1; 20.0 163.3; 22.5 175.9; 25.0 186.6; 27.5 195.6; 30.0 202.6; 32.5 207.9; 35.0 211.5; 37.5 213.0; 40.0 211.3; 42.5 208.3", "at_the_highest_stress_r2SCAN": {"space_group": "I4_1/amd (141)", "stresses_xx_yy_zz_yz_xz_xy_GPa_tension_positive": [-0.02, -0.02, 231.1, 0.0, 0.0, 0.0], "bonds_in_the_cell_with_their_lengths_unstrained_and_here_ang": ["4 C–C: 1.53 to 1.76"], "structure": {"cell_ang": [[1.808, 1.808, 0.0], [0.0, 1.808, 2.433], [1.808, 0.0, 2.433]], "atoms_ang": ["C 0.000 0.000 0.000", "C 0.904 0.904 1.216"]}}, "gaps_there_on_HSE06's_mesh_eV": {"HSE06": 0.84, "r2SCAN": 0.0}, "run_times": ["r²SCAN relaxation of the crystal, in VASP, 2 runs (2 atoms): 53 to 60 s each on 16 vCPUs (AMD EPYC).", "r²SCAN relaxations along the path, in VASP (2 atoms): 518 s on 16 vCPUs (Intel Xeon).", "r²SCAN single point at the peak, and a trial of moments, in VASP (2 atoms): 115 s on 16 vCPUs (AMD EPYC).", "HSE06 single point at the peak, in VASP (2 atoms): 112 s on 32 vCPUs (AMD EPYC).", "r²SCAN single point at the peak, in VASP (2 atoms): 9 s on 16 vCPUs (Intel Xeon).", "r²SCAN phonons and stiffness of the unstrained crystal, in VASP (32 atoms): 606 s on 32 vCPUs (AMD EPYC).", "r²SCAN phonons and stiffness of the strained crystal, in VASP (32 atoms): 631 s on 32 vCPUs (AMD EPYC).", "PBEsol relaxation of the crystal, in VASP (2 atoms): 32 s on 16 vCPUs (AMD EPYC).", "PBEsol relaxations along the path, in VASP (2 atoms): 242 s on 16 vCPUs (AMD EPYC).", "RPBE relaxation of the crystal, in VASP (2 atoms): 15 s on 16 vCPUs (AMD EPYC).", "RPBE relaxations along the path, in VASP (2 atoms): 303 s on 16 vCPUs (AMD EPYC)."]}